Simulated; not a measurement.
{"series": "Ti clusters on TiN(111), with a full layer of NH in the places of the next N", "what_changes": "the number of atoms", "about": "These values are gathered from the members' own records, and the series may have further members that aren't given here. A pair of members is compared in the methods that have both. The methods disagree on it if two put it in opposite orders, each by more than any stated margin, and it's otherwise too close to tell if one is within that margin. Signs are counted likewise. A percentage is null where the mean size is within the margin. Agreement between methods doesn't show that they're right.", "quantities": [{"quantity": "energy per atom over the bulk metal, in eV", "methods_and_checks": ["Slab DFT in our DFT code, on the lowest flat and heaped clusters that a search with learned potentials and DFT found. Each semilocal method relaxed those, and any hybrid's or VASP's values are single points. A positive binding is a gain. One that breaks or much stretches a bond of the slab counts as reacted, and is used only where no other was found, or where most clusters react. A cluster is heaped if an atom sits on top of others, or stands over 1.2 Å above one and clearly further from the slab, so an upright one counts. Any other is called flat, and can be tilted, puckered or even three-dimensional. Either may be a saddle. This method missed our own marks against measurements. In r²SCAN+rVV10, dimers' binding on metals had a median error of 47% (0.09 eV; always guessing the measured median gives 34%), too strong in 6 of 14, with the right sign in 10 of 11 changes over 0.1 eV. Lone atoms' binding, nearly all on metals, had a median error of 26% (0.53 eV; always guessing the measured median gives 15%), too strong in 21 of 26, with the right sign in 48 of 62 changes over 0.1 eV. Whether the flat cluster of six is the lower gave the observed wetting in 50 of 59 pairs, and wrongly said 'wets' in 9 and 'does not wet' in 0, while guessing that metals alone are wetted gets 50. No nitride, silica or passivated face was among these. The search can miss a form's lowest cluster, and the slab, its mesh or a sheet's cell can be too small. A search of twice the effort from another seed, on 25 random pairs whose surface mostly stays intact, ended over 0.1 eV lower for 8 of 129 structures and as much higher for 1 (by at most 1.2 eV, or 11% of that one's binding against free atoms). It found 6 forms that the first hadn't, and missed 3. With a denser mesh (and a metal one layer thicker) or a wider sheet, the binding per atom of 12 clusters of four against free atoms moved by at most 0.09 eV (2%). Heaped less flat moved by at most 0.11 eV (10% of its mean size), but for one case whose new search missed the lowest heap, by 2.0 eV."], "members": [{"member": "2 atoms", "note": "The surface reacts, and a lower structure may well have been missed.", "r²SCAN+rVV10": -0.9, "RPBE": -0.74, "PBEsol": -0.98}, {"member": "3 atoms", "note": "The surface reacts, and a lower structure may well have been missed.", "r²SCAN+rVV10": -1.4, "RPBE": -1.21, "PBEsol": -1.44}], "agreement": {"margin": 0.04, "all methods": {"on_each_member's_sign": {"agree": 2, "disagree": 0}, "on_each_pair's_order": {"agree": 1, "disagree": 0}}, "RPBE against r²SCAN+rVV10": {"on_each_member's_sign": {"agree": 2, "disagree": 0}, "on_each_pair's_order": {"agree": 1, "disagree": 0}, "mean_difference": 0.175, "mean_absolute_difference_as_percent_of_the_mean_size": 15.2, "mean_absolute_difference_in_changes_between_members_as_percent_of_their_mean_size": 6.0}, "PBEsol against r²SCAN+rVV10": {"on_each_member's_sign": {"agree": 2, "disagree": 0}, "on_each_pair's_order": {"agree": 1, "disagree": 0}, "mean_difference": -0.06, "mean_absolute_difference_as_percent_of_the_mean_size": 5.2, "mean_absolute_difference_in_changes_between_members_as_percent_of_their_mean_size": 8.0}}}]}